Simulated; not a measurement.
{"formula": "Ba7Ag(BO3)6", "space_group": "P-1", "property": "phonon spectrum", "method": {"name": "harmonic phonons by finite displacements in r²SCAN", "program": "The DFT code for the forces and phonopy 4.13 for the interpolation, with our own scripts for the force constants and sums", "known_error": "In our tests of r²SCAN on magnetic insulators, mostly with a U, the highest optical frequency at Γ, without any longitudinal shift, was typically 1% from the measured one and at worst 35% (17 crystals), and the entropy, which lacks the spins' part, up to 22% too low (4)."}, "notes": ["The force constants are from frozen waves at 8 distinct wavevectors, on a superlattice that is at least 16 Å across.", "The k-mesh stands for a supercell 39 Å across, and not the 48 or more that we aim at in a metal, to keep within our limits on one calculation's memory and time. The softest waves were calculated again with more k-points.", "The sums over the modes are given whether or not the crystal survives to each temperature, and leave out anharmonicity, thermal expansion and the spins' part.", "An instability between the calculated wavevectors could be missed, as could a weak one to a uniform strain.", "The Debye temperature is that of a Debye spectrum with the same mean frequency, and can lie far from the usual one, which rests on the sound waves.", "The dispersion's lines are in the reciprocal axes of the conventional cell, and run from Γ up to the wave that doubles the primitive cell. A point with * is interpolated, which is least sure for the lowest branches, and can make a real mode imaginary. Without the LO–TO splitting, its longitudinal modes may be too low at ζ = 0, and any interpolated point is less sure. Only the lowest and the highest modes are listed, and … stands for the rest.", "Wavevectors q are in the reciprocal axes of the conventional cell.", "The remaining notes are on the crystal's structure and ground state.", "r²SCAN can choose the wrong magnetic order, or give one to a crystal that really has none."], "caution": "Some of these results are doubtful; see the notes after them.", "values": {"has_imaginary_modes": false, "highest_frequency_cm-1": 1338, "optical_frequencies_at_gamma_cm-1": [52, 58, 61, 66, 68, 71, 77, 77, 83, 86, 87, 94, 99, 100, 108, 109, 109, 120, 125, 128, 130, 132, 142, 149, 151, 153, 159, 167, 176, 176, 181, 184, 186, 193, 194, 200, 212, 218, 220, 222, 223, 231, 233, 243, 243, 247, 253, 258, 263, 266, 271, 272, 274, 285, 320, 321, 343, 479, 491, 535, 540, 545, 548, 560, 569, 576, 581, 589, 597, 717, 730, 735, 742, 749, 751, 862, 870, 878, 889, 889, 893, 1118, 1118, 1129, 1146, 1165, 1178, 1242, 1247, 1307, 1316, 1322, 1325], "frequencies_at_zone_boundary_cm-1": {"q = (1/2, 1/2, 1/2)": [32, 46, 49, 50, 54, 58, 65, 67, 69, 69, 75, 76, 81, 86, 90, 93, 98, 103, 106, 113, 122, 123, 126, 130, 137, 146, 147, 150, 156, 157, 161, 168, 179, 180, 182, 188, 193, 195, 206, 214, 217, 221, 223, 232, 234, 236, 240, 245, 252, 256, 262, 265, 269, 274, 277, 283, 289, 289, 335, 344, 482, 490, 536, 538, 547, 549, 562, 570, 572, 583, 590, 596, 717, 730, 735, 742, 746, 752, 862, 871, 878, 880, 890, 894, 1119, 1121, 1126, 1147, 1163, 1174, 1243, 1249, 1305, 1322, 1323, 1333], "q = (0, 1/2, 1/2)": [35, 39, 52, 53, 56, 60, 63, 67, 73, 77, 77, 83, 84, 85, 88, 94, 96, 107, 107, 114, 119, 121, 123, 129, 133, 143, 149, 150, 158, 167, 167, 170, 172, 173, 186, 191, 192, 197, 199, 213, 219, 222, 222, 231, 233, 236, 240, 245, 252, 252, 261, 264, 266, 271, 272, 284, 289, 315, 320, 341, 480, 492, 538, 541, 545, 550, 561, 567, 573, 584, 591, 595, 719, 729, 736, 744, 746, 750, 863, 874, 877, 879, 891, 893, 1117, 1126, 1126, 1146, 1162, 1174, 1241, 1254, 1304, 1315, 1324, 1331], "q = (1/2, 0, 1/2)": [36, 44, 51, 54, 54, 59, 63, 65, 71, 71, 76, 80, 84, 86, 87, 96, 99, 105, 111, 113, 119, 124, 125, 127, 133, 139, 146, 152, 158, 165, 167, 169, 176, 180, 181, 188, 188, 199, 204, 216, 216, 220, 221, 236, 237, 239, 240, 241, 249, 250, 254, 262, 267, 270, 276, 282, 290, 312, 318, 346, 482, 490, 538, 541, 546, 551, 560, 570, 575, 584, 588, 594, 718, 729, 737, 742, 747, 750, 866, 872, 877, 879, 889, 894, 1118, 1122, 1125, 1151, 1164, 1173, 1239, 1250, 1309, 1309, 1322, 1338], "q = (0, 0, 1/2)": [37, 42, 46, 49, 58, 64, 65, 68, 69, 70, 75, 81, 83, 90, 95, 97, 106, 107, 108, 115, 118, 119, 123, 124, 130, 147, 148, 153, 157, 158, 169, 171, 177, 181, 184, 189, 194, 196, 198, 214, 214, 221, 221, 225, 232, 236, 238, 250, 251, 252, 256, 260, 267, 273, 275, 283, 284, 302, 332, 344, 479, 491, 537, 542, 545, 546, 561, 570, 576, 581, 589, 597, 718, 729, 736, 742, 750, 750, 860, 876, 877, 879, 890, 894, 1119, 1124, 1127, 1139, 1163, 1178, 1245, 1247, 1309, 1313, 1319, 1335], "q = (0, 1/2, 0)": [38, 44, 46, 52, 57, 63, 63, 64, 74, 74, 78, 81, 83, 91, 91, 96, 98, 103, 107, 108, 117, 119, 125, 127, 132, 145, 153, 155, 157, 159, 163, 168, 175, 182, 184, 188, 193, 200, 200, 211, 220, 220, 224, 228, 230, 239, 241, 243, 244, 256, 260, 266, 267, 272, 274, 278, 278, 308, 333, 345, 479, 490, 535, 541, 548, 552, 560, 567, 574, 582, 592, 595, 720, 729, 736, 741, 748, 751, 864, 867, 878, 881, 889, 894, 1116, 1127, 1134, 1139, 1164, 1181, 1242, 1253, 1309, 1314, 1320, 1328], "q = (1/2, 0, 0)": [41, 44, 49, 50, 54, 61, 65, 69, 70, 73, 79, 84, 84, 89, 93, 97, 102, 106, 110, 113, 117, 119, 122, 126, 130, 145, 147, 147, 153, 163, 164, 172, 175, 177, 183, 187, 193, 199, 201, 214, 218, 222, 223, 232, 234, 238, 241, 244, 247, 248, 258, 259, 262, 270, 277, 281, 285, 310, 333, 341, 477, 492, 533, 541, 548, 550, 562, 570, 575, 582, 589, 594, 717, 730, 736, 744, 747, 750, 865, 870, 877, 879, 891, 894, 1117, 1127, 1130, 1143, 1162, 1184, 1240, 1249, 1308, 1319, 1326, 1328], "q = (1/2, 1/2, 0)": [45, 47, 50, 52, 53, 62, 65, 67, 69, 72, 80, 81, 81, 85, 87, 92, 95, 103, 111, 113, 114, 126, 128, 128, 134, 142, 147, 154, 160, 160, 162, 164, 173, 177, 184, 186, 194, 199, 210, 216, 216, 220, 229, 232, 236, 238, 239, 243, 247, 253, 263, 265, 266, 268, 271, 278, 282, 312, 320, 352, 477, 494, 536, 539, 546, 552, 561, 570, 572, 584, 590, 594, 719, 729, 735, 741, 749, 750, 866, 869, 876, 880, 889, 894, 1114, 1122, 1124, 1152, 1162, 1179, 1244, 1248, 1304, 1314, 1324, 1334]}, "dispersion_cm-1": {"(ζ, 0, 0)": {"ζ = 0": [0, 0, 0, 52, 58, 61, 66, 67, 71, 77, 77, 83, 86, 87, 94, 99, 100, "…", 1247, 1307, 1316, 1322, 1325], "ζ = 1/4*": [24, 28, 48, 51, 57, 61, 64, 66, 69, 72, 80, 84, 85, 86, 92, "…", 1248, 1307, 1318, 1323, 1327], "ζ = 1/2": [41, 44, 49, 50, 54, 61, 65, 69, 70, 73, 79, 84, 84, 89, 93, "…", 1249, 1308, 1319, 1326, 1328]}, "(0, ζ, 0)": {"ζ = 0": [0, 0, 0, 52, 58, 61, 66, 67, 71, 77, 77, 83, 86, 87, 94, 99, 100, "…", 1247, 1307, 1316, 1322, 1325], "ζ = 1/4*": [23, 27, 46, 50, 59, 63, 65, 67, 68, 70, 79, 83, 85, 89, 92, "…", 1250, 1308, 1314, 1322, 1327], "ζ = 1/2": [38, 44, 46, 52, 57, 63, 63, 64, 74, 74, 78, 81, 83, 91, 91, 96, "…", 1253, 1309, 1314, 1320, 1328]}, "(0, 0, ζ)": {"ζ = 0": [0, 0, 0, 52, 58, 61, 66, 67, 71, 77, 77, 83, 86, 87, 94, 99, 100, "…", 1247, 1307, 1316, 1322, 1325], "ζ = 1/4*": [23, 26, 43, 49, 56, 61, 64, 67, 70, 72, 76, 84, 86, 87, 95, "…", 1247, 1308, 1314, 1320, 1332], "ζ = 1/2": [37, 42, 46, 49, 58, 64, 65, 68, 69, 70, 75, 81, 83, 90, 95, "…", 1247, 1309, 1313, 1319, 1335]}}, "density_of_states": {"bin_width_cm-1": 100, "percent_of_modes": [17, 23, 20, 3, 2, 10, 0, 6, 6, 0, 0, 6, 2, 4]}, "mean_frequency_cm-1": 426, "mean_frequency_by_element_cm-1": {"Ag": 182, "Ba": 95, "B": 854, "O": 426}, "debye_temperature_of_the_mean_frequency_K": 818, "widest_gap_cm-1": 220, "branch_groups": [{"branches": 60, "range_cm-1": [0, 352], "kinetic_energy_percent": {"O": 55, "Ba": 35}}, {"branches": 1, "range_cm-1": [477, 482], "kinetic_energy_percent": {"O": 87, "B": 12}}, {"branches": 1, "range_cm-1": [490, 494], "kinetic_energy_percent": {"O": 88, "B": 12}}, {"branches": 4, "range_cm-1": [533, 552], "kinetic_energy_percent": {"O": 91}}, {"branches": 6, "range_cm-1": [560, 597], "kinetic_energy_percent": {"O": 89}}, {"branches": 1, "range_cm-1": [717, 720], "kinetic_energy_percent": {"B": 79, "O": 21}}, {"branches": 5, "range_cm-1": [729, 752], "kinetic_energy_percent": {"B": 79, "O": 21}}, {"branches": 6, "range_cm-1": [860, 894], "kinetic_energy_percent": {"O": 97}}, {"branches": 4, "range_cm-1": [1114, 1152], "kinetic_energy_percent": {"B": 69, "O": 31}}, {"branches": 1, "range_cm-1": [1161, 1165], "kinetic_energy_percent": {"B": 71, "O": 29}}, {"branches": 1, "range_cm-1": [1173, 1184], "kinetic_energy_percent": {"B": 71, "O": 29}}, {"branches": 2, "range_cm-1": [1239, 1254], "kinetic_energy_percent": {"B": 71, "O": 29}}, {"branches": 4, "range_cm-1": [1304, 1338], "kinetic_energy_percent": {"B": 73, "O": 27}}], "zero_point_energy_meV_per_atom": 79.3, "vibrational_free_energy_meV_per_atom": {"50 K": 79, "100 K": 76, "200 K": 63, "298 K": 43, "600 K": -53, "1000 K": -232}, "vibrational_entropy_J_per_K_mol_atoms": {"50 K": 2.8, "100 K": 7.9, "200 K": 16.5, "298 K": 23.1, "600 K": 37.0, "1000 K": 48.7}, "isochoric_heat_capacity_J_per_K_mol_atoms": {"50 K": 4.9, "100 K": 10.0, "200 K": 14.9, "298 K": 17.7, "600 K": 21.9, "1000 K": 23.7}, "isochoric_specific_heat_at_298_K_J_per_g_K": 0.399, "mean_on_site_force_constant_N_per_m": {"Ag": 297, "Ba": 93, "B": 565, "O": 265}, "rms_displacement_along_one_axis_at_298_K_Å": {"Ag": 0.083, "Ba": 0.107, "B": 0.099, "O": 0.119}, "rms_displacement_along_one_axis_at_0_K_Å": {"Ag": 0.035, "Ba": 0.04, "B": 0.057, "O": 0.065}, "rms_displacement_by_axis_at_298_K_Å": {"Ag": {"a": 0.081, "b": 0.081, "c": 0.093}, "Ba": {"a": 0.108, "b": 0.109, "c": 0.109}, "B": {"a": 0.096, "b": 0.098, "c": 0.108}, "O": {"a": 0.116, "b": 0.118, "c": 0.131}}}, "structure": {"cell": {"a": 8.102, "b": 8.13, "c": 8.47, "alpha": 106.38, "beta": 105.25, "gamma": 105.46}, "sites": [["Ag", "1a", 0, 0, 0], ["Ba", "1h", 0.5, 0.5, 0.5], ["Ba", "2i", 0.1569, 0.7754, 0.6682], ["Ba", "2i", 0.2338, 0.3409, 0.8431], ["Ba", "2i", 0.3282, 0.8418, 0.2296], ["B", "2i", 0.1198, 0.4371, 0.1904], ["B", "2i", 0.1933, 0.1127, 0.4607], ["B", "2i", 0.4373, 0.1906, 0.1085], ["O", "2i", 0.0147, 0.7389, 0.9265], ["O", "2i", 0.0562, 0.5484, 0.2925], ["O", "2i", 0.0694, 0.9767, 0.3009], ["O", "2i", 0.1942, 0.2885, 0.5082], ["O", "2i", 0.258, 0.0793, 0.9816], ["O", "2i", 0.2933, 0.4922, 0.19], ["O", "2i", 0.3107, 0.0626, 0.5702], ["O", "2i", 0.4476, 0.7167, 0.9565], ["O", "2i", 0.4905, 0.1916, 0.275]], "relaxed_in": "r²SCAN", "starting_structure": "a guess, made by putting other elements into another crystal's structure, and relaxing or resizing it with learned potentials"}, "ground_state": {"method": "r²SCAN", "program": "dft", "energy_above_hull_meV_per_atom": 13, "magnetic_order": "ferromagnetic", "kind_of_order_is_decided_in_this_method": false}, "notes_on_the_results": {"notes": ["With so small a gap the electrons are smeared by 0.15 eV, as a metal's are, which can put some of them across it.", "The band gap in r²SCAN is too small for Born charges, so the LO–TO splitting is left out near Γ, and the top of each band of modes may be too low. So may the highest frequency, and any gap between the bands may be too wide or not be real.", "The zone's boundary is listed only where a wave doubles the cell. The softest mode there has 72% of its kinetic energy on Ba and 23% on O. O moves furthest.", "The forces are those of its calculated ferromagnetic order at 0 K.", "The remaining notes are on the crystal's structure and ground state.", "The crystal's relaxation began in space group R-3 with 32 atoms in the primitive cell, and didn't keep that symmetry.", "The magnetic order is undecided, since the lowest states are too close to rank with confidence.", "In r²SCAN, a gap as narrow as this crystal's is often half the real one, or less."]}, "run_times": {"this_property": ["r²SCAN single point, 647 runs (spin-polarised): from 39 s (32 atoms, 128 k-points) to 19 min (64 atoms, 144 k-points) on 16 vCPUs, summing to 63 h.", "phonopy, phonon spectrum and thermal properties from given force constants (32 atoms): 5 s on 4 vCPUs (Intel Xeon).", "phonopy, phonon density of states from given force constants (32 atoms): 3 s on 4 vCPUs (Intel Xeon).", "phonopy, phonon dispersion from given force constants (32 atoms): 1 s on 4 vCPUs (Intel Xeon).", "Together these used 1011 vCPU-hours."]}}